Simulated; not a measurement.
{"material": "R-3m Sb₂Te₃(0001) on P6₃/mmc BN(0001)", "family": "junctions of semiconductors and insulators", "design": {"substrate": "BN", "film": "Sb2Te3", "fit": 1}, "method": "One abrupt interface between two stoichiometric slabs in vacuum, at 0 K, with the film strained to the substrate. Indices are on the axes of each space group's standard setting. Each crystal was relaxed beforehand in r²SCAN+rVV10 in VASP. The learned potential PET-MAD ranked its faces and endings, and with D3 chose the arrangement, and but for magnetic metals and some other magnets set the film's thinning and inner displacements and each slab's far face, which DFT holds as they are. r²SCAN+rVV10 in our DFT code (PAW, 480 eV, dipole correction) relaxed up to 6 Å on each side of the interface, and the same atoms of each slab alone, for up to three pairs of endings. The values are those of the pair with the highest work of separation less the cost of its two cuts, which is the potential's less what the bare slabs gain in DFT. Band edges are those of the unstrained bulk crystals in HSE06, plus any spin–orbit shift, lined up by the atoms' potentials in each slab's middle, and followed to the interface along any field there. The spin–orbit shifts of Sb₂Te₃ are HSE06's own, on that build. They're how far the whole zone's edges move, against the mean potential, when the coupling is turned on.", "check_against_measurements": {"summary": "The valence offsets were compared with published measurements on 103 pairs, whatever face was measured, and the conduction offsets on 40, many of them derived from measured gaps. They were 0.91 and 0.93 eV off (root mean square). Half of the valence offsets were within 0.38 eV, but 19 missed by over 1 eV, and the worst by 3.9 eV. Sorted afterwards, those with a face that is said to be made neutral by a partly filled plane, or with a warning of a field, did no better than predicting no change, and those with a gap of over 6 eV were about 1.2 eV off. The work and the dipole are unchecked. About a fifth of the library was added after this comparison: most of its magnets, ordered alloys and semimetals, every crystal of over 24 atoms, and those with Pr, Nd or a noble gas.", "properties": {"valence offset": {"bar": "missed, with a mean error in a change of 0.92 eV, against a bar of 0.35 and 1.76 for predicting no change", "least_change_taken_as_resolved": "0.95 eV"}, "conduction offset": {"bar": "missed, with a mean error in a change of 0.70 eV, against a bar of 0.35 and 1.42 for predicting no change", "least_change_taken_as_resolved": "0.95 eV"}}}, "known_limit": "Our DFT code often warns that a k-mesh, which is shifted off Γ, lacks the crystal's symmetry. For 107 bulk crystals with that warning, the HSE06 gaps were within 0.1 eV of VASP's. Its effect on the slabs is untested.", "warnings": ["Nothing tests how far the two crystals would react in time, or whether this interface could be grown. Other faces, endings or oxygen contents can give very different values."], "caution": "Some of these results are doubtful; see the notes after them.", "substrate": {"formula": "BN", "space_group": "P6_3/mmc", "lattice_lengths_A": [2.502, 2.502, 6.471], "face": "(0001)", "cells_in_the_ending": 1, "outer_planes_before_relaxing": "BN, BN at 3.2 Å", "on_the_relaxed_bare_face": "each element's outermost atom lies at a depth of 0.0 Å for B and 0.0 Å for N", "hse06_gap_eV": 5.5, "r2scan_rvv10_gap_without_spin_orbit_coupling_eV": 4.72, "spin_orbit_coupling_included": false, "bare_ionisation_energy_eV": 6.57, "bare_electron_affinity_eV": 1.07}, "film": {"formula": "Sb2Te3", "space_group": "R-3m", "lattice_lengths_A": [4.282, 4.282, 31.137], "face": "(0001)", "cells_in_the_ending": 1, "outer_planes_before_relaxing": "Te, Sb at 1.7 Å", "on_the_relaxed_bare_face": "each element's outermost atom lies at a depth of 0.0 Å for Te and 1.7 Å for Sb", "note": "The lattice lengths are the unstrained crystal's, and the bare levels the strained film's.", "hse06_gap_eV": null, "r2scan_rvv10_gap_without_spin_orbit_coupling_eV": 0.32, "spin_orbit_coupling_included": true, "bare_ionisation_energy_eV": null, "bare_electron_affinity_eV": null}, "fit": "1 cell of Sb₂Te₃(0001) on 3 of BN(0001), with [11-20] along [1-100], in 16.3 Å² and 51 atoms; the film is strained by +1.2% and +1.2% in the plane and −1.5% along its normal", "values": {"valence_offset_eV": null, "conduction_offset_eV": null, "work_of_separation_J_per_m2": 0.28, "shortest_distance_across_A": 3.81, "interface_dipole_eV": 0.26, "alignment": null}, "standard_errors": {}, "definitions": {"valence_offset_eV": "The film's valence edge less the substrate's.", "conduction_offset_eV": "The film's conduction edge less the substrate's.", "work_of_separation_J_per_m2": "The energy to part the interface into two relaxed slabs, with the film still strained.", "shortest_distance_across_A": "The shortest distance between an atom of the substrate and one of the film.", "interface_dipole_eV": "How far joining raises the film's levels against the substrate's, from where a common vacuum level puts them."}, "search": ["the learned potential PET-MAD, with D3's dispersion, relaxed 32 placings, and has a work of separation of 0.30 J/m² for this one", "BN ends, before relaxing and in one cell of its face, in BN, BN at 3.2 Å", "Sb₂Te₃ ends, before relaxing and in one cell of its face, in Te, Sb at 1.7 Å"], "other_endings": [], "bonding": "shortest distance across 3.81 Å (Te–N, the film's atom first); contacts within 1.17 times their covalent radii and 0.7 Å of both atoms' shortest: none", "structure": {"cell_A": [[0.0, 4.334, 0.0], [-3.753, -2.167, 0.0], [0.0, 0.0, 61.44]], "symbols": "B N B N B N B N B N B N B N B N B N B N B N B N B N B N B N B N B N B N Te Sb Te Sb Te Te Sb Te Sb Te Te Sb Te Sb Te", "substrate_atoms": 36, "positions_from_the_learned_potential_A": [[-2.49, 1.44, 6.81], [-1.23, 0.72, 6.81], [-1.26, 0.71, 10.13], [-2.51, 1.44, 10.13], [-2.5, 1.44, 13.5], [-1.25, 0.72, 13.5], [-1.25, 0.72, 16.74], [-2.5, 1.44, 16.74], [-2.5, 1.44, 20.09], [-1.25, 0.72, 20.09], [-1.27, 0.71, 23.45], [-2.52, 1.44, 23.45], [-3.74, -0.72, 6.81], [-2.49, 2.89, 6.81], [-2.51, 2.88, 10.13], [-0.01, 1.44, 10.13], [-3.75, -0.72, 13.5], [-2.5, -1.44, 13.5], [-2.5, -1.44, 16.74], [-3.75, -0.72, 16.74], [-3.75, -0.72, 20.09], [-2.5, 2.89, 20.09], [-2.52, -1.45, 23.45], [-0.02, 1.44, 23.45], [-1.23, 3.61, 6.81], [-3.74, 0.72, 6.81], [-0.01, 2.88, 10.13], [-1.26, 3.6, 10.13], [-1.25, 3.61, 13.5], [0.0, 2.89, 13.5], [0.0, 2.89, 16.74], [-1.25, 3.61, 16.74], [-1.25, 3.61, 20.09], [-3.75, 0.72, 20.09], [-0.02, 2.88, 23.45], [-1.27, -0.73, 23.45], [-1.27, 2.15, 54.63], [-2.52, -0.01, 52.96], [-0.02, -0.01, 51.01], [-1.27, 2.16, 49.06], [-2.52, -0.01, 47.39], [-0.03, -0.01, 44.42], [-1.28, 2.16, 42.74], [-2.52, -0.01, 40.79], [-0.02, -0.01, 38.84], [-1.27, 2.15, 37.17], [-2.53, -0.01, 34.2], [-0.02, -0.01, 32.52], [-1.28, 2.16, 30.57], [-2.52, -0.01, 28.64], [-0.02, -0.01, 26.98]], "relaxed_positions_A": [[-2.49, 1.44, 6.81], [-1.23, 0.72, 6.81], [-1.26, 0.71, 10.13], [-2.51, 1.44, 10.13], [-2.5, 1.44, 13.5], [-1.25, 0.72, 13.5], [-1.25, 0.72, 16.74], [-2.5, 1.44, 16.74], [-2.5, 1.44, 20.08], [-1.25, 0.72, 20.08], [-1.27, 0.71, 23.42], [-2.52, 1.43, 23.42], [-3.74, -0.72, 6.81], [-2.49, 2.89, 6.81], [-2.51, 2.88, 10.13], [-0.01, 1.44, 10.13], [-3.75, -0.72, 13.5], [-2.5, -1.44, 13.5], [-2.5, -1.44, 16.74], [-3.75, -0.72, 16.74], [-3.75, -0.72, 20.08], [-2.5, 2.89, 20.08], [-2.52, -1.46, 23.42], [-0.02, 1.43, 23.42], [-1.23, 3.61, 6.81], [-3.74, 0.72, 6.81], [-0.01, 2.88, 10.13], [-1.26, 3.6, 10.13], [-1.25, 3.61, 13.5], [0.0, 2.89, 13.5], [0.0, 2.89, 16.74], [-1.25, 3.61, 16.74], [-1.25, 3.61, 20.08], [-3.75, 0.72, 20.08], [-0.02, 2.88, 23.42], [-1.27, -0.74, 23.42], [-1.27, 2.16, 54.65], [-2.52, 0.0, 52.98], [-0.01, -0.0, 51.03], [-1.27, 2.17, 49.08], [-2.52, -0.0, 47.41], [-0.02, -0.0, 44.44], [-1.27, 2.17, 42.76], [-2.52, -0.0, 40.81], [-0.02, -0.0, 38.86], [-1.27, 2.17, 37.18], [-2.52, -0.0, 34.22], [-0.02, 0.0, 32.54], [-1.28, 2.16, 30.58], [-2.52, 0.01, 28.62], [-0.03, -0.01, 26.94]], "largest_force_eV_per_A": 0.032}, "notes_on_the_results": {"warnings": ["Over the whole zone, and with spin–orbit coupling, HSE06 leaves Sb₂Te₃ next to no gap, so it has no band edges to line up."], "why_null": "Values of hse06_gap_eV, bare_ionisation_energy_eV, bare_electron_affinity_eV, valence_offset_eV, conduction_offset_eV and alignment that aren't known to be sound are left out."}, "run_times": ["structure search with the learned potential PET-MAD and D3 (51 atoms): 141 s on 16 vCPUs (AMD EPYC).", "r²SCAN+rVV10 potentials and edges of a bulk crystal in our DFT code, 2 runs (4 to 5 atoms): 3 to 5 s each on 16 vCPUs (AMD EPYC).", "HSE06 band edges of a bulk crystal in our DFT code, 2 runs (4 to 5 atoms): 4 to 10 s each on 16 vCPUs (AMD EPYC).", "r²SCAN+rVV10 relaxation of a slab in our DFT code, 3 runs (15 to 51 atoms): 13 to 56 s each on 16 vCPUs (AMD EPYC).", "r²SCAN+rVV10 single point of a slab in our DFT code, 3 runs (15 to 51 atoms): 11 to 43 s each on 16 vCPUs (AMD EPYC).", "HSE06 band edges of BN, at listed points and over the zone, in our DFT code (4 atoms): 6 s on 16 vCPUs (AMD EPYC).", "HSE06 band edges of Sb₂Te₃, at listed points and over the zone, in our DFT code (5 atoms): 10 s on 16 vCPUs (AMD EPYC).", "HSE06 band edges of Sb₂Te₃ over the zone, without and with spin–orbit coupling, each started from r²SCAN, in our DFT code (5 atoms): 398 s on 16 vCPUs (Intel Xeon)."]}